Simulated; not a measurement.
{"property": "wetting of a surface by a metal: the energies of its first pseudomorphic layers", "metal": "Ru", "substrate": "Mo(110)", "series": ["Whole layers on Mo(110), by the metal", "Whole layers of Ru, by the substrate"], "slab": "The slab was cut from the bulk crystal, and its lowest 2 atoms are held. Its cell has 8 atoms.", "method": "Plane-wave PAW DFT, with a dipole correction, a 17×15 k-mesh and 0.15 eV of Gaussian smearing, from which the energies are extrapolated to none. r²SCAN+rVV10 (cutoff 450 eV) chose the structures. PBEsol (420 eV), rev-vdW-DF2 (420 eV) and RPBE (420 eV) relaxed those again wherever they give a value, with no wider search. Each of these has its own lattice constant. In the DFT code each final energy had a search for lower electronic states with collinear spins, which doesn't try every magnetic order. There is no spin–orbit, zero-point or thermal term, and no vibrations were calculated. The free atom is in each method's lowest state, which needn't be the real atom's.", "search": "Each layer has one atom in the face's smallest cell. It was relaxed from each deep hollow of the best stack so far. Each method then relaxed the best again from a shifted start with no symmetry, while the other places may be saddles. The buried layer began as the first, with its atom and the substrate's top one swapped. The face's smallest cell allows nothing with a longer period, such as a slightly denser or looser layer, a dislocation, a ripple, or an alloy or antiferromagnetic order within a layer, any of which could lie lower. The clean face is unreconstructed too, which favours wetting where the real one reconstructs.", "definitions": "A layer's energy is the best stack's with it less the best without it, for each atom, over the unstrained bulk metal. If the first is negative, a whole layer is lower than large islands on this bare surface, so the metal wets it in equilibrium. If it's positive, this pseudomorphic layer alone doesn't wet.", "known_errors": "This method missed our own mark against measurements. In r²SCAN+rVV10 the first layer's sign gave the observed growth in 29 of 35 pairs, and wrongly said 'wets' in 1 and 'does not wet' in 5, while guessing that metals alone are wetted gets 29. Most of the latter misses are cobalt's. Real growth needn't be in equilibrium, and no nitride or carbide was among those pairs. On twelve of their own faces, metals' layers, which should be zero, were within 0.04 eV of it (about 1% of their cohesive energies). The smallest cell can hold a layer that isn't stable. Growing a stack layer by layer can miss a lower one. ", "layers'_energies_over_the_bulk_metal_eV": {"layer 1": {"r²SCAN+rVV10": 0.0, "PBEsol": 0.02, "rev-vdW-DF2": -0.01, "RPBE": -0.07}, "layer 2": {"r²SCAN+rVV10": 0.54, "PBEsol": 0.54, "rev-vdW-DF2": 0.52, "RPBE": 0.51}, "layer 3": {"r²SCAN+rVV10": 0.32, "PBEsol": 0.32, "rev-vdW-DF2": 0.31, "RPBE": 0.29}}, "agreement_on_the_sign": {"layer 1": "too close to tell, as a value is within 0.04 eV of zero", "layer 2": "all 4 methods agree", "layer 3": "all 4 methods agree"}, "first_layer's_change_of_the_surface_energy_J_per_m2": {"r²SCAN+rVV10": -0.01, "PBEsol": 0.06, "rev-vdW-DF2": -0.03, "RPBE": -0.16}, "first_layer's_binding_against_free_atoms_eV": {"r²SCAN+rVV10": 6.67, "PBEsol": 7.74, "rev-vdW-DF2": 7.17, "RPBE": 6.05}, "first_layer_buried_under_the_substrate's_top_layer_over_lying_on_it_eV": {"r²SCAN+rVV10": 0.49, "PBEsol": 0.43, "rev-vdW-DF2": 0.44, "RPBE": 0.5}, "free_atom's_unpaired_electrons": {"r²SCAN+rVV10": 4.0, "PBEsol": 4.0, "rev-vdW-DF2": 4.0, "RPBE": 4.0}, "bulk_metal_cohesive_energy_eV": {"r²SCAN+rVV10": 6.67, "PBEsol": 7.77, "rev-vdW-DF2": 7.16, "RPBE": 5.98}, "in_r²SCAN+rVV10": {"surface_cell_ang": [[2.722, 0.0], [1.815, 2.566]], "bulk_metal": "hcp, with a = 2.697 Å and c = 4.253 Å", "principal_strains_of_the_layers_percent": {"against its own hcp (0001)": [16.6, -4.8], "against bcc (110) at the same volume per atom": [5.1, 5.1]}, "clean_slab": {"work_function_eV": 4.72}, "with 1 layer": {"neighbours_beneath_from_the_first_layer_up": ["1 Mo at 2.58 Å and 2 Mo at 2.59 Å"], "bader_charges_from_the_first_layer_up_e": [-0.35], "Hirshfeld_moments_from_the_first_layer_up_muB": [0.0], "top_layer's_d_band_centre_within_-10_to_8_eV_of_the_Fermi_level_eV": -1.27, "work_function_eV": 4.49, "atoms_ang": ["Mo 0.000 0.000 2.000", "Mo 0.907 1.283 4.223", "Mo 0.001 0.000 6.449", "Mo 0.910 1.284 8.674", "Mo 0.007 -0.001 10.901", "Mo 0.915 1.282 13.122", "Mo -0.003 0.008 15.347", "Mo 0.882 1.307 17.590", "Ru 2.252 2.264 19.573"]}, "with 2 layers": {"neighbours_beneath_from_the_first_layer_up": ["2 Mo at 2.66 Å and 1 Mo at 2.86 Å", "1 Ru at 2.52 Å and 2 Ru at 2.58 Å"], "bader_charges_from_the_first_layer_up_e": [-0.17, -0.07], "Hirshfeld_moments_from_the_first_layer_up_muB": [0.32, 0.69], "top_layer's_d_band_centre_within_-10_to_8_eV_of_the_Fermi_level_eV": -1.4, "work_function_eV": 4.89, "atoms_ang": ["Mo 0.000 0.000 2.000", "Mo 0.907 1.283 4.223", "Mo -0.001 0.000 6.449", "Mo 0.906 1.282 8.674", "Mo -0.002 -0.002 10.900", "Mo 0.907 1.280 13.124", "Mo 0.004 -0.007 15.344", "Mo 0.903 1.282 17.566", "Ru 1.565 2.740 19.689", "Ru 2.984 3.661 21.637"]}, "with 3 layers": {"neighbours_beneath_from_the_first_layer_up": ["2 Mo at 2.64 Å and 1 Mo at 2.98 Å, and straight above Mo at a depth of 4.34 Å", "1 Ru at 2.59 Å and 2 Ru at 2.65 Å", "1 Ru at 2.53 Å and 2 Ru at 2.57 Å, and straight above Ru at a depth of 3.99 Å"], "top_layer's_other_places_over_this_one_eV": {"2 Ru at 2.58 Å and 1 Ru at 2.59 Å": 0.23}, "bader_charges_from_the_first_layer_up_e": [-0.26, 0.06, -0.06], "Hirshfeld_moments_from_the_first_layer_up_muB": [0.5, -0.08, -0.76], "top_layer's_d_band_centre_within_-10_to_8_eV_of_the_Fermi_level_eV": -1.46, "work_function_eV": 4.83, "atoms_ang": ["Mo 0.000 0.000 2.000", "Mo 0.907 1.283 4.223", "Mo 0.000 -0.001 6.449", "Mo 0.907 1.282 8.674", "Mo -0.001 -0.002 10.901", "Mo 0.907 1.281 13.124", "Mo 0.000 -0.002 15.347", "Mo 0.896 1.289 17.568", "Ru 1.708 2.640 19.682", "Ru 3.127 3.561 21.727", "Ru 6.261 5.194 23.673"]}, "with the buried layer": {"top_atoms_ang": ["Mo 0.916 1.277 13.122", "Mo 0.003 -0.002 15.344", "Ru 0.670 1.449 17.471", "Mo 2.060 2.393 19.519"]}}, "run_times": ["r²SCAN+rVV10 relaxation of a bulk metal in the DFT code, 2 runs (1 to 2 atoms): 9 to 12 s each on 8 vCPUs (AMD EPYC).", "r²SCAN+rVV10 relaxation of a clean slab (8 atoms): 81 s on 16 vCPUs (AMD EPYC).", "r²SCAN+rVV10 relaxation of whole layers, with the search for lower states, in the DFT code, 13 runs (9 to 11 atoms): 175 to 1,213 s each on 8 vCPUs (AMD EPYC).", "r²SCAN+rVV10 relaxation of whole layers from a shifted start, with no symmetry, in the DFT code, 4 runs (9 to 11 atoms): 48 to 203 s each on 8 vCPUs (AMD EPYC).", "PBEsol relaxation of a bulk metal in the DFT code, 2 runs (1 to 2 atoms): 7 to 8 s each on 8 vCPUs (AMD EPYC).", "PBEsol relaxation of a clean slab (8 atoms): 17 s on 16 vCPUs (AMD EPYC).", "PBEsol relaxation of whole layers, with the search for lower states, in the DFT code, 4 runs (9 to 11 atoms): 71 to 194 s each on 8 vCPUs (AMD EPYC).", "PBEsol relaxation of whole layers from a shifted start, with no symmetry, in the DFT code, 4 runs (9 to 11 atoms): 31 to 64 s each on 8 vCPUs (AMD EPYC).", "rev-vdW-DF2 relaxation of a bulk metal in the DFT code, 2 runs (1 to 2 atoms): 7 to 9 s each on 8 vCPUs (AMD EPYC).", "rev-vdW-DF2 relaxation of a clean slab (8 atoms): 16 s on 16 vCPUs (AMD EPYC).", "rev-vdW-DF2 relaxation of whole layers, with the search for lower states, in the DFT code, 4 runs (9 to 11 atoms): 85 to 228 s each on 8 vCPUs (AMD EPYC).", "rev-vdW-DF2 relaxation of whole layers from a shifted start, with no symmetry, in the DFT code, 4 runs (9 to 11 atoms): 39 to 49 s each on 8 vCPUs (AMD EPYC).", "RPBE relaxation of a bulk metal in the DFT code, 2 runs (1 to 2 atoms): 7 to 8 s each on 8 vCPUs (AMD EPYC).", "RPBE relaxation of a clean slab (8 atoms): 15 s on 16 vCPUs (AMD EPYC).", "RPBE relaxation of whole layers, with the search for lower states, in the DFT code, 4 runs (9 to 11 atoms): 82 to 204 s each on 8 vCPUs (AMD EPYC).", "RPBE relaxation of whole layers from a shifted start, with no symmetry, in the DFT code, 4 runs (9 to 11 atoms): 30 to 54 s each on 8 vCPUs (AMD EPYC).", "r²SCAN+rVV10 single point of a clean slab, with the search for lower states, in the DFT code (8 atoms): 79 s on 16 vCPUs (AMD EPYC).", "r²SCAN+rVV10 states of a free atom in the DFT code (1 atoms): 40 s on 8 vCPUs (AMD EPYC).", "PBEsol single point of a clean slab, with the search for lower states, in the DFT code (8 atoms): 32 s on 16 vCPUs (AMD EPYC).", "PBEsol states of a free atom in the DFT code (1 atoms): 14 s on 8 vCPUs (AMD EPYC).", "rev-vdW-DF2 single point of a clean slab, with the search for lower states, in the DFT code (8 atoms): 39 s on 16 vCPUs (AMD EPYC).", "rev-vdW-DF2 states of a free atom in the DFT code (1 atoms): 24 s on 8 vCPUs (AMD EPYC).", "RPBE single point of a clean slab, with the search for lower states, in the DFT code (8 atoms): 37 s on 16 vCPUs (AMD EPYC).", "RPBE states of a free atom in the DFT code (1 atoms): 16 s on 8 vCPUs (AMD EPYC)."]}